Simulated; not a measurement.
{"kind": "a ferroelectric domain wall", "material": "ZrO₂", "phase": "the polar orthorhombic phase (Pca2₁), with its long axis a, its polar and spacer layers of oxygen stacked along b, and its polar axis c. Its non-polar parent is taken as the cubic fluorite", "condition": "a bulk crystal strained across its polar axis, by −3% in both directions, with c relaxed, as in a film", "wall": "180° wall on (100), with the tetragonal pattern kept and the polar layers shifted by half a cell", "domains": "B is A under the operation (a,−b,−c) about a cation's site of the cubic fluorite. The tetragonal pattern is the oxygen columns' alternating shift along a.", "route": "As the wall moves, each oxygen stays within its own tetrahedron of cations.", "method": "Plane-wave PAW DFT at 0 K, with no applied field and no zero-point energy, in the DFT code, whose builds are named with the runs below. The main method is r²SCAN+rVV10, on whose forces the structures were relaxed. The periodic cell has 120 sites and two walls, and is 51 Å long. The learned potential PET-MAD proposed some starts and steps.", "no_result": "On relaxing in r²SCAN+rVV10, the domains didn't keep their structure. The wall or the domains' own phase may be unstable, or the wall too thick for this cell.", "run_times": ["r²SCAN+rVV10 relaxation of the unit cell, with starts or steps proposed by the learned potential PET-MAD, and its Berry phases, 2 runs (12 atoms): 42 to 91 s each on 8 vCPUs (AMD EPYC).", "r²SCAN+rVV10 relaxations and elastic bands of a clean wall in the DFT code, with starts or steps proposed by the learned potential PET-MAD and a rough term for long-range fields (120 atoms): 797 s on 16 vCPUs (Intel Xeon).", "r²SCAN relaxation of the unit cell, with starts or steps proposed by the learned potential PET-MAD, and its Berry phases, 2 runs (12 atoms): 49 to 66 s each on 8 vCPUs (AMD EPYC).", "r²SCAN relaxations and elastic bands of a clean wall in the DFT code, with starts or steps proposed by the learned potential PET-MAD and a rough term for long-range fields (120 atoms): 404 s on 16 vCPUs (AMD EPYC).", "PBEsol relaxation of the unit cell, with starts or steps proposed by the learned potential PET-MAD, and its Berry phases, 2 runs (12 atoms): 51 to 95 s each on 8 vCPUs (AMD EPYC).", "PBEsol relaxations and elastic bands of a clean wall in the DFT code, with starts or steps proposed by the learned potential PET-MAD and a rough term for long-range fields (120 atoms): 427 s on 16 vCPUs (AMD EPYC)."]}